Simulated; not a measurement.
{"material": "I4/mmm Sr₃Ti₂O₇(001) on R3m MoS₂(0001)", "family": "junctions of semiconductors and insulators", "design": {"substrate": "MoS2 R3m", "film": "Sr3Ti2O7", "fit": 1}, "method": "One abrupt interface between two stoichiometric slabs in vacuum, at 0 K, with the film strained to the substrate. Indices are on the axes of each space group's standard setting. Each crystal was relaxed beforehand in r²SCAN+rVV10 in VASP. The learned potential PET-MAD ranked its faces and endings, and with D3 chose the arrangement, and but for magnetic metals and some other magnets set the film's thinning and inner displacements and each slab's far face, which DFT holds as they are. r²SCAN+rVV10 in our DFT code (PAW, 480 eV, dipole correction) relaxed up to 6 Å on each side of the interface, and the same atoms of each slab alone, for up to three pairs of endings. The values are those of the pair with the highest work of separation less the cost of its two cuts, which is the potential's less what the bare slabs gain in DFT. Band edges are those of the unstrained bulk crystals in HSE06, plus any spin–orbit shift from r²SCAN in VASP, lined up by the atoms' potentials in each slab's middle, and followed to the interface along any field there.", "check_against_measurements": {"summary": "The valence offsets were compared with published measurements on 103 pairs, whatever face was measured, and the conduction offsets on 40, many of them derived from measured gaps. They were 0.91 and 0.93 eV off (root mean square). Half of the valence offsets were within 0.38 eV, but 19 missed by over 1 eV, and the worst by 3.9 eV. Sorted afterwards, those with a face that is said to be made neutral by a partly filled plane, or with a warning of a field, did no better than predicting no change, and those with a gap of over 6 eV were about 1.2 eV off. The work and the dipole are unchecked. About a fifth of the library was added after this comparison: most of its magnets, ordered alloys and semimetals, every crystal of over 24 atoms, and those with Pr, Nd or a noble gas.", "properties": {"valence offset": {"bar": "missed, with a mean error in a change of 0.92 eV, against a bar of 0.35 and 1.76 for predicting no change", "least_change_taken_as_resolved": "0.95 eV"}, "conduction offset": {"bar": "missed, with a mean error in a change of 0.70 eV, against a bar of 0.35 and 1.42 for predicting no change", "least_change_taken_as_resolved": "0.95 eV"}}}, "known_limit": "Our DFT code often warns that a k-mesh, which is shifted off Γ, lacks the crystal's symmetry. For 107 bulk crystals with that warning, the HSE06 gaps were within 0.1 eV of VASP's. Its effect on the slabs is untested.", "warnings": ["Nothing tests how far the two crystals would react in time, or whether this interface could be grown. Other faces, endings or oxygen contents can give very different values."], "substrate": {"formula": "MoS2", "space_group": "R3m", "lattice_lengths_A": [3.178, 3.178, 18.608], "face": "(0001)", "cells_in_the_ending": 1, "outer_planes_before_relaxing": "S, Mo at 1.6 Å", "on_the_relaxed_bare_face": "each element's outermost atom lies at a depth of 0.0 Å for S and 1.6 Å for Mo", "hse06_gap_eV": 1.41, "r2scan_rvv10_gap_without_spin_orbit_coupling_eV": 1.02, "spin_orbit_coupling_included": true, "bare_ionisation_energy_eV": 5.74, "bare_electron_affinity_eV": 4.33}, "film": {"formula": "Sr3Ti2O7", "space_group": "I4/mmm", "lattice_lengths_A": [3.896, 3.896, 20.329], "face": "(001)", "cells_in_the_ending": 1, "outer_planes_before_relaxing": "SrO, TiO₂ at 2.0 Å", "on_the_relaxed_bare_face": "each element's outermost atom lies at a depth of 0.0 Å for O, 0.2 Å for Sr and 1.9 Å for Ti", "note": "The lattice lengths are the unstrained crystal's, and the bare levels the strained film's.", "hse06_gap_eV": 3.45, "r2scan_rvv10_gap_without_spin_orbit_coupling_eV": 2.35, "spin_orbit_coupling_included": true, "bare_ionisation_energy_eV": 4.58, "bare_electron_affinity_eV": 1.13}, "fit": "3 cells of Sr₃Ti₂O₇(001) on 5 of MoS₂(0001), with [1-10] along [10-10], in 43.7 Å² and 132 atoms; the film is strained by −0.1% and −3.9% in the plane and +1.6% along its normal", "values": {"valence_offset_eV": 0.36, "conduction_offset_eV": 2.41, "work_of_separation_J_per_m2": 0.45, "shortest_distance_across_A": 3.2, "interface_dipole_eV": -0.79, "alignment": "staggered (type II), with the lower conduction edge in MoS₂ and the higher valence edge in Sr₃Ti₂O₇"}, "standard_errors": {}, "definitions": {"valence_offset_eV": "The film's valence edge less the substrate's.", "conduction_offset_eV": "The film's conduction edge less the substrate's.", "work_of_separation_J_per_m2": "The energy to part the interface into two relaxed slabs, with the film still strained.", "shortest_distance_across_A": "The shortest distance between an atom of the substrate and one of the film.", "interface_dipole_eV": "How far joining raises the film's levels against the substrate's, from where a common vacuum level puts them."}, "search": ["the learned potential PET-MAD, with D3's dispersion, relaxed 32 placings, and has a work of separation of 0.78 J/m² for this one", "MoS₂ ends, before relaxing and in one cell of its face, in S, Mo at 1.6 Å", "Sr₃Ti₂O₇ ends, before relaxing and in one cell of its face, in SrO, TiO₂ at 2.0 Å"], "other_endings": [], "bonding": "shortest distance across 3.20 Å (O–S, the film's atom first); contacts within 1.17 times their covalent radii and 0.7 Å of both atoms' shortest: Sr–S 11.4 per nm² at 3.32–3.49 Å", "structure": {"cell_A": [[0.0, 5.504, 0.0], [-7.944, -2.752, 0.0], [0.0, 0.0, 56.0]], "symbols": "S Mo S S Mo S S Mo S S Mo S S Mo S S Mo S S Mo S S Mo S S Mo S S Mo S S Mo S S Mo S S Mo S S Mo S S Mo S S Mo S S Mo S S Mo S S Mo S S Mo S O Sr Ti O O Sr O O O Ti Sr O O Sr Ti O O Sr O O O Ti Sr O O Sr Ti O O Sr O O O Ti Sr O O Sr Ti O O Sr O O O Ti Sr O O Sr Ti O O Sr O O O Ti Sr O O Sr Ti O O Sr O O O Ti Sr O", "substrate_atoms": 60, "positions_from_the_learned_potential_A": [[-4.77, 0.93, 6.64], [-4.77, 2.76, 8.19], [-4.77, 0.93, 9.75], [-6.36, 0.0, 12.78], [-6.36, 1.83, 14.34], [-6.36, 0.0, 15.89], [-6.36, 1.83, 18.98], [-4.77, 0.92, 20.54], [-6.36, 1.83, 22.09], [-4.77, 0.9, 25.11], [-4.77, 2.73, 26.66], [-4.77, 0.9, 28.22], [-1.59, 0.93, 6.64], [-1.59, 2.76, 8.19], [-1.59, 0.93, 9.75], [-3.18, 0.0, 12.78], [-3.18, 1.83, 14.34], [-3.18, 0.0, 15.89], [-3.18, 1.83, 18.98], [-1.59, 0.92, 20.54], [-3.18, 1.83, 22.09], [-1.59, 0.9, 25.11], [-1.6, 2.73, 26.66], [-1.59, 0.9, 28.22], [-3.18, 3.68, 6.64], [-3.18, 0.01, 8.19], [-3.18, 3.68, 9.75], [-4.77, 2.75, 12.78], [-4.77, -0.92, 14.34], [-4.77, 2.75, 15.89], [-4.77, -0.92, 18.98], [-3.18, 3.67, 20.54], [-4.77, -0.92, 22.09], [-3.18, 3.66, 25.11], [-3.18, -0.01, 26.66], [-3.18, 3.66, 28.21], [-6.36, -1.83, 6.64], [-6.36, 0.01, 8.19], [-6.36, -1.82, 9.75], [-0.0, 0.0, 12.78], [-0.0, 1.83, 14.34], [-7.94, -2.75, 15.89], [-0.0, 1.83, 18.98], [-6.36, -1.83, 20.54], [-7.94, -0.92, 22.09], [-6.36, -1.86, 25.11], [-6.35, -0.02, 26.67], [-6.36, -1.86, 28.21], [-0.0, 3.68, 6.64], [-0.0, 0.01, 8.19], [-0.0, 3.68, 9.75], [-1.59, 2.75, 12.78], [-1.59, 4.59, 14.34], [-1.59, 2.75, 15.89], [-1.59, 4.59, 18.98], [-0.0, 3.67, 20.54], [-1.59, 4.59, 22.09], [-0.0, 3.65, 25.11], [-0.01, 5.48, 26.67], [-7.94, 0.89, 28.21], [-5.78, 2.24, 49.36], [-5.78, -0.5, 49.19], [-5.78, 2.25, 47.42], [-7.1, 0.87, 47.39], [-4.46, 0.86, 47.39], [-5.78, -0.5, 45.38], [-5.78, 2.24, 45.4], [-4.45, 3.62, 43.43], [-7.1, -1.89, 43.43], [-5.78, 2.24, 43.4], [-5.78, -0.51, 41.58], [-5.78, 2.24, 41.42], [-5.78, -0.51, 39.09], [-5.78, 2.25, 38.92], [-5.78, -0.51, 37.1], [-4.45, 0.87, 37.07], [-7.1, 0.87, 37.07], [-5.78, 2.25, 35.09], [-5.78, -0.51, 35.13], [-7.11, -1.88, 33.13], [-4.46, 3.61, 33.12], [-5.78, -0.5, 33.06], [-5.77, 2.25, 31.24], [-5.77, -0.5, 31.17], [-3.13, -0.51, 49.36], [-3.13, 2.25, 49.19], [-3.13, -0.51, 47.42], [-4.45, 3.62, 47.39], [-1.81, 3.62, 47.39], [-3.13, 2.25, 45.38], [-3.13, -0.51, 45.4], [-1.81, 0.87, 43.43], [-4.46, 0.87, 43.43], [-3.13, -0.51, 43.4], [-3.13, 2.25, 41.58], [-3.13, -0.51, 41.42], [-3.13, 2.24, 39.09], [-3.13, -0.51, 38.92], [-3.13, 2.25, 37.1], [-1.81, 3.62, 37.07], [-4.46, 3.62, 37.07], [-3.13, -0.5, 35.09], [-3.13, 2.25, 35.13], [-4.45, 0.86, 33.14], [-1.81, 0.86, 33.15], [-3.13, 2.24, 33.06], [-3.13, -0.49, 31.25], [-3.13, 2.21, 31.18], [-0.48, 2.24, 49.36], [-0.48, 5.0, 49.19], [-0.48, 2.25, 47.42], [-1.81, 0.87, 47.39], [-7.1, -1.89, 47.39], [-0.48, 5.0, 45.38], [-0.48, 2.24, 45.4], [-7.1, 0.87, 43.43], [-1.81, 3.62, 43.43], [-0.48, 2.24, 43.4], [-0.48, 5.0, 41.58], [-0.48, 2.24, 41.42], [-0.48, 5.0, 39.09], [-0.48, 2.25, 38.92], [-0.48, 5.0, 37.1], [-7.1, -1.88, 37.07], [-1.81, 0.87, 37.07], [-0.48, 2.25, 35.09], [-0.48, 4.99, 35.13], [-1.8, 3.61, 33.12], [-7.1, 0.88, 33.13], [-0.48, 5.0, 33.06], [-0.48, 2.24, 31.24], [-0.48, 5.01, 31.18]], "relaxed_positions_A": [[-4.77, 0.93, 6.64], [-4.77, 2.76, 8.19], [-4.77, 0.93, 9.75], [-6.36, 0.0, 12.78], [-6.36, 1.83, 14.34], [-6.36, 0.0, 15.89], [-6.36, 1.83, 18.98], [-4.77, 0.92, 20.54], [-6.36, 1.83, 22.09], [-4.77, 0.9, 25.15], [-4.77, 2.74, 26.71], [-4.77, 0.9, 28.27], [-1.59, 0.93, 6.64], [-1.59, 2.76, 8.19], [-1.59, 0.93, 9.75], [-3.18, 0.0, 12.78], [-3.18, 1.83, 14.34], [-3.18, 0.0, 15.89], [-3.18, 1.83, 18.98], [-1.59, 0.92, 20.54], [-3.18, 1.83, 22.09], [-1.59, 0.9, 25.15], [-1.59, 2.74, 26.71], [-1.58, 0.9, 28.27], [-3.18, 3.68, 6.64], [-3.18, 0.01, 8.19], [-3.18, 3.68, 9.75], [-4.77, 2.75, 12.78], [-4.77, -0.92, 14.34], [-4.77, 2.75, 15.89], [-4.77, -0.92, 18.98], [-3.18, 3.67, 20.54], [-4.77, -0.92, 22.09], [-3.18, 3.66, 25.16], [-3.18, -0.01, 26.71], [-3.18, 3.65, 28.26], [-6.36, -1.83, 6.64], [-6.36, 0.01, 8.19], [-6.36, -1.82, 9.75], [0.0, 0.0, 12.78], [0.0, 1.83, 14.34], [-7.94, -2.75, 15.89], [0.0, 1.83, 18.98], [-6.36, -1.83, 20.54], [-7.94, -0.92, 22.09], [-6.35, -1.85, 25.15], [-6.35, -0.02, 26.71], [-6.36, -1.85, 28.26], [-0.0, 3.68, 6.64], [-0.0, 0.01, 8.19], [-0.0, 3.68, 9.75], [-1.59, 2.75, 12.78], [-1.59, 4.59, 14.34], [-1.59, 2.75, 15.89], [-1.59, 4.59, 18.98], [0.0, 3.67, 20.54], [-1.59, 4.59, 22.09], [0.0, 3.65, 25.15], [-0.0, 5.48, 26.71], [-7.94, 0.9, 28.26], [-5.78, 2.24, 49.35], [-5.77, -0.5, 49.18], [-5.77, 2.25, 47.41], [-7.1, 0.87, 47.38], [-4.45, 0.87, 47.38], [-5.77, -0.5, 45.37], [-5.78, 2.25, 45.39], [-4.45, 3.62, 43.42], [-7.1, -1.88, 43.42], [-5.77, 2.25, 43.39], [-5.78, -0.5, 41.57], [-5.78, 2.25, 41.41], [-5.78, -0.5, 39.08], [-5.78, 2.25, 38.91], [-5.77, -0.5, 37.09], [-4.45, 0.87, 37.06], [-7.1, 0.87, 37.06], [-5.78, 2.25, 35.1], [-5.78, -0.51, 35.09], [-7.1, -1.88, 33.11], [-4.45, 3.62, 33.1], [-5.77, -0.5, 33.07], [-5.77, 2.25, 31.29], [-5.77, -0.49, 31.13], [-3.13, -0.51, 49.35], [-3.12, 2.25, 49.18], [-3.13, -0.5, 47.41], [-4.45, 3.62, 47.38], [-1.8, 3.62, 47.38], [-3.12, 2.25, 45.37], [-3.13, -0.51, 45.39], [-1.8, 0.87, 43.42], [-4.45, 0.87, 43.42], [-3.13, -0.5, 43.39], [-3.13, 2.25, 41.57], [-3.13, -0.51, 41.41], [-3.13, 2.25, 39.08], [-3.13, -0.5, 38.91], [-3.13, 2.25, 37.09], [-1.8, 3.62, 37.06], [-4.45, 3.62, 37.06], [-3.13, -0.5, 35.1], [-3.13, 2.25, 35.09], [-4.45, 0.87, 33.11], [-1.8, 0.87, 33.12], [-3.13, 2.25, 33.07], [-3.13, -0.49, 31.29], [-3.13, 2.22, 31.13], [-0.48, 2.24, 49.35], [-0.48, 5.01, 49.18], [-0.48, 2.25, 47.41], [-1.8, 0.87, 47.38], [-7.1, -1.88, 47.38], [-0.48, 5.0, 45.37], [-0.48, 2.25, 45.39], [-7.1, 0.87, 43.42], [-1.8, 3.62, 43.42], [-0.48, 2.25, 43.39], [-0.48, 5.0, 41.57], [-0.48, 2.25, 41.41], [-0.48, 5.0, 39.08], [-0.48, 2.25, 38.91], [-0.48, 5.0, 37.09], [-7.1, -1.88, 37.06], [-1.8, 0.87, 37.06], [-0.48, 2.25, 35.1], [-0.48, 5.0, 35.09], [-1.8, 3.62, 33.09], [-7.1, 0.87, 33.1], [-0.48, 5.0, 33.07], [-0.48, 2.24, 31.29], [-0.48, 5.02, 31.13]], "largest_force_eV_per_A": 0.048}, "run_times": ["structure search with the learned potential PET-MAD and D3 (132 atoms): 202 s on 16 vCPUs (AMD EPYC).", "r²SCAN+rVV10 potentials and edges of a bulk crystal in our DFT code, 2 runs (3 to 12 atoms): 9 s each on 16 vCPUs (AMD EPYC).", "HSE06 band edges of a bulk crystal in our DFT code, 2 runs (3 to 12 atoms): 14 to 17 s each on 16 vCPUs (AMD EPYC).", "r²SCAN+rVV10 relaxation of a slab in our DFT code, 3 runs (60 to 132 atoms): 20 to 346 s each on 16 vCPUs (AMD EPYC).", "r²SCAN+rVV10 single point of a slab in our DFT code, 3 runs (60 to 132 atoms): 25 to 163 s each on 16 vCPUs (AMD EPYC, Intel Xeon)."]}